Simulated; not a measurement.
{"property": "nucleation of a metal on a surface: a small cluster, flat against heaped", "metal": "Ag", "atoms": 3, "substrate": "a free monolayer of MoS₂, with one top S in 16 missing", "series": ["Ag clusters on a free monolayer of MoS₂, with one top S in 16 missing, by the number of atoms", "Clusters of 3 atoms on a free monolayer of MoS₂, with one top S in 16 missing, by the metal", "Clusters of 3 Ag atoms, by the substrate"], "slab": "The sheet has the bulk crystal's lattice, and one atom is held so that it can't drift. Its cell has 47 atoms.", "method": "Plane-wave PAW DFT, with a dipole correction, a 2×2 k-mesh and 0.03 eV of Gaussian smearing, from which the energies are extrapolated to none. r²SCAN+rVV10 (cutoff 450 eV) chose the structures. PBEsol (420 eV) and rev-vdW-DF2 (420 eV) relaxed those again wherever they give a value, with no wider search. All are on r²SCAN+rVV10's lattice. In the DFT code each final energy had a search for lower electronic states with collinear spins, which doesn't try every magnetic order. There is no spin–orbit, zero-point or thermal term, and no vibrations were calculated. The free atom is in each method's lowest state, which needn't be the real atom's.", "search": "The learned potentials PET-MAD-S v1.6.0 and PET-OMat-S v1.0.0 (with D3) and a third one relaxed 370 random, grown and altered starts, and any that split or came within 4.3 Å of its periodic image was dropped. r²SCAN+rVV10 at 450 eV on a 1×1 k-mesh shifted off Γ began to relax 13 of their low structures, and went on with 5, of which 3 had the full settings. A potential also chose some of the relaxations' steps, but every structure here ends on DFT's own forces (at most 0.06 eV/Å, or 0.08 in the other relaxed methods).", "definitions": "A cluster is heaped if an atom sits on top of others, or stands over 1.2 Å above one and clearly further from the slab, so an upright one counts. Any other is called flat, and can be tilted, puckered or even three-dimensional. Either may be a saddle. One under which a bond of the slab has parted counts apart, as reacted. Reactions, alloying and defects weren't searched for. But for their difference, the energies are of the lower of flat and heaped, and a positive binding is a gain.", "known_errors": "This method missed our own marks against measurements. In r²SCAN+rVV10, dimers' binding on metals had a median error of 47% (0.09 eV; always guessing the measured median gives 34%), too strong in 6 of 14, with the right sign in 10 of 11 changes over 0.1 eV. Lone atoms' binding, nearly all on metals, had a median error of 26% (0.53 eV; always guessing the measured median gives 15%), too strong in 21 of 26, with the right sign in 48 of 62 changes over 0.1 eV. Whether the flat cluster of six is the lower gave the observed wetting in 50 of 59 pairs, and wrongly said 'wets' in 9 and 'does not wet' in 0, while guessing that metals alone are wetted gets 50. No nitride, silica or passivated face was among these. A search of twice the effort from another seed, on 25 random pairs of this sort, ended over 0.1 eV lower for 8 of 129 structures and as much higher for 1 (by at most 1.2 eV, or 11% of that one's binding against free atoms). It found 6 forms that the first hadn't, and missed 3. With a denser mesh (and a metal one layer thicker) or a wider sheet, the binding per atom of 12 clusters of four against free atoms moved by at most 0.09 eV (2%). Heaped less flat moved by at most 0.11 eV (10% of its mean size), but for one case whose new search missed the lowest heap, by 2.0 eV.", "doubts": ["The lone adatom sits in the cell's one vacancy, so a binding against lone adatoms or smaller clusters sets one cluster on one vacancy against parts that each have their own. It's far weaker than the binding of an atom that arrives over the perfect sheet, and a negative value doesn't mean that the atoms repel."], "note": "Its flat form's atoms differ in height by 1.8 Å, so that form isn't a level layer.", "energies_eV": {"heaped less flat, for the whole cluster (positive if flat is lower)": {"r²SCAN+rVV10": -0.05, "PBEsol": -0.06, "rev-vdW-DF2": -0.1}, "binding per atom, against lone adatoms": {"r²SCAN+rVV10": -0.48, "PBEsol": -0.44, "rev-vdW-DF2": -0.34}, "binding of the last atom, against a lone adatom": {"r²SCAN+rVV10": -0.04, "PBEsol": 0.06, "rev-vdW-DF2": 0.12}, "energy per atom over the bulk metal": {"r²SCAN+rVV10": 0.98, "PBEsol": 0.95, "rev-vdW-DF2": 0.83}, "binding per atom, against free atoms": {"r²SCAN+rVV10": 2.19, "PBEsol": 2.14, "rev-vdW-DF2": 1.93}}, "agreement_on_the_sign": {"heaped less flat, for the whole cluster (positive if flat is lower)": "too close to tell, as a value is within 0.05 eV of zero", "binding per atom, against lone adatoms": "all 3 methods agree"}, "structures_in_r²SCAN+rVV10": {"surface_cell_ang": [[12.69, 0.0], [-6.35, 10.99]], "flat": {"shape": "planar", "raised_atoms": 0, "distances_between_neighbours_ang": [2.63, 2.67, 2.68], "each_atom's_nearest_in_the_slab_ang": ["Mo 2.76, Mo 2.84, Mo 3.00, S 3.01, S 3.07, S 3.10", "S 2.76", "S 2.71"], "heights_over_the_clean_slab's_highest_atom_but_H_ang": [0.57, 2.37, 2.29], "largest_move_of_a_slab_atom_but_H_ang": 0.1, "bader_charge_e": 0.31, "atoms'_Hirshfeld_moments_muB": [-0.1, 0.0, 0.0], "moment_of_the_cell_muB": -1.0, "highest_filled_and_lowest_empty_level_on_the_mesh_from_the_vacuum_eV": [-4.7, -4.3], "binding_within_the_cluster_lifted_off_and_frozen_eV": 2.85, "binding_of_that_frozen_cluster_to_the_slab_eV": 3.66, "distance_to_its_periodic_image_ang": 10.4, "atoms_from_its_middle_ang": ["Ag -1.02 -0.02 -1.17", "Ag 0.45 1.32 0.63", "Ag 0.57 -1.31 0.55"], "nearest_slab_atoms_ang": ["S 0.70 -2.70 -1.77", "Mo -2.43 0.86 -3.38", "S 0.74 2.68 -1.76", "Mo -0.90 -1.83 -3.36", "Mo 0.77 0.92 -3.40", "S -3.97 -0.04 -1.78", "S -2.39 2.66 -1.78", "S -2.43 -2.72 -1.76", "S 2.31 0.01 -1.80"]}, "heaped": {"shape": "planar", "raised_atoms": 1, "distances_between_neighbours_ang": [2.6, 2.7, 2.7], "each_atom's_nearest_in_the_slab_ang": ["Mo 2.80, Mo 2.86, Mo 3.01, S 3.03, S 3.06, S 3.12", "S 4.37", "S 2.49"], "heights_over_the_clean_slab's_highest_atom_but_H_ang": [0.63, 3.32, 2.19], "largest_move_of_a_slab_atom_but_H_ang": 0.1, "bader_charge_e": 0.27, "atoms'_Hirshfeld_moments_muB": [0.1, 0.0, 0.0], "moment_of_the_cell_muB": 1.0, "highest_filled_and_lowest_empty_level_on_the_mesh_from_the_vacuum_eV": [-4.51, -4.11], "binding_within_the_cluster_lifted_off_and_frozen_eV": 2.86, "binding_of_that_frozen_cluster_to_the_slab_eV": 3.7, "distance_to_its_periodic_image_ang": 10.4, "atoms_from_its_middle_ang": ["Ag 0.42 0.55 -1.42", "Ag 0.35 0.75 1.28", "Ag -0.77 -1.30 0.14"], "nearest_slab_atoms_ang": ["S -1.27 -2.32 -2.07", "Mo 1.87 1.37 -3.67", "Mo -1.22 1.33 -3.63", "Mo 0.30 -1.44 -3.68", "S 1.86 3.13 -2.06", "S 3.41 0.42 -2.07", "S -1.23 3.13 -2.05", "S 1.86 -2.29 -2.07", "S -2.79 0.41 -2.06"]}}, "lone_adatom": {"binding_against_the_free_atom_eV": {"r²SCAN+rVV10": 2.67, "PBEsol": 2.57, "rev-vdW-DF2": 2.28}, "in_r²SCAN+rVV10": {"each_atom's_nearest_in_the_slab_ang": ["Mo 2.79, Mo 2.82, Mo 2.82, S 3.12, S 3.12, S 3.19"], "heights_over_the_clean_slab's_highest_atom_but_H_ang": [0.51], "largest_move_of_a_slab_atom_but_H_ang": 0.12, "bader_charge_e": 0.14, "atoms'_Hirshfeld_moments_muB": [0.1], "moment_of_the_cell_muB": 1.0, "highest_filled_and_lowest_empty_level_on_the_mesh_from_the_vacuum_eV": [-4.88, -4.52]}}, "free_atom's_unpaired_electrons": {"r²SCAN+rVV10": 1.0, "PBEsol": 1.0, "rev-vdW-DF2": 1.0, "HSE06+D3(BJ)": 1.0}, "bulk_metal_cohesive_energy_eV": {"r²SCAN+rVV10": 3.17, "PBEsol": 3.09, "rev-vdW-DF2": 2.77}, "clean_slab_in_r²SCAN+rVV10": {"band_edges_from_the_vacuum_on_a_3x3_mesh_through_Gamma_eV": [-6.02, -4.85]}, "other_runs": "Those of the lone adatom, the clean slab and the other references are in this pair's record of two atoms, and each smaller cluster's in its own.", "run_times": ["relaxations with a learned potential, and not DFT, 4 runs (50 atoms): 1 to 20 s each on one shared H100.", "search for a cluster's structures on the learned potential PET-MAD-S v1.6.0 (50 atoms): 326 s on 8 vCPUs (Intel Xeon).", "search for a cluster's structures on the learned potential PET-OMat-S v1.0.0 (50 atoms): 130 s on 8 vCPUs (Intel Xeon).", "r²SCAN+rVV10 points of a first look at a cluster, in the DFT code, 4 runs (50 atoms): 57 to 236 s each on 8 vCPUs (AMD EPYC, Intel Xeon).", "r²SCAN+rVV10 points of a first look at a cluster (first steps chosen on PET-MAD-S v1.6.0, corrected to them), in the DFT code, 3 runs (50 atoms): 86 to 114 s each on 8 vCPUs (AMD EPYC).", "r²SCAN+rVV10 points of a first look at a cluster (first steps chosen on PET-OMat-S v1.0.0, corrected to them), in the DFT code, 6 runs (50 atoms): 70 to 103 s each on 8 vCPUs (AMD EPYC).", "r²SCAN+rVV10 points that relax a cluster (first steps chosen on PET-OMat-S v1.0.0, corrected to them), in the DFT code, 3 runs (50 atoms): 46 to 278 s each on 8 vCPUs (AMD EPYC, Intel Xeon).", "r²SCAN+rVV10 points that relax a cluster (first steps chosen on PET-MAD-S v1.6.0, corrected to them), in the DFT code (50 atoms): 61 s on 8 vCPUs (AMD EPYC).", "r²SCAN+rVV10 points that relax a cluster, in the DFT code (50 atoms): 93 s on 8 vCPUs (Intel Xeon).", "r²SCAN+rVV10 points that relax a cluster, with the search for lower states (first steps chosen on PET-OMat-S v1.0.0, corrected to them), in the DFT code, 2 runs (50 atoms): 270 to 383 s each on 16 vCPUs (Intel Xeon).", "r²SCAN+rVV10 points that relax a cluster, with the search for lower states (first steps chosen on PET-MAD-S v1.6.0, corrected to them), in the DFT code (50 atoms): 363 s on 16 vCPUs (Intel Xeon).", "PBEsol points that relax a cluster, with the search for lower states (first steps chosen on PET-OMat-S v1.0.0, corrected to them), in the DFT code (50 atoms): 150 s on 16 vCPUs (Intel Xeon).", "rev-vdW-DF2 points that relax a cluster, with the search for lower states (first steps chosen on PET-OMat-S v1.0.0, corrected to them), in the DFT code (50 atoms): 210 s on 16 vCPUs (AMD EPYC 9755).", "r²SCAN+rVV10 single points of a cluster lifted off its slab, with the search for lower states, in the DFT code, 2 runs (3 atoms): 46 to 294 s each on 8 vCPUs (AMD EPYC, Intel Xeon).", "PBEsol points that relax a cluster, with the search for lower states (first steps chosen on PET-MAD-S v1.6.0, corrected to them), in the DFT code (50 atoms): 173 s on 16 vCPUs (Intel Xeon).", "rev-vdW-DF2 points that relax a cluster, with the search for lower states (first steps chosen on PET-MAD-S v1.6.0, corrected to them), in the DFT code (50 atoms): 107 s on 16 vCPUs (AMD EPYC)."]}